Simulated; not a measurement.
{"formula": "Fe3Al4", "space_group": "C2/m", "property": "Bader charges", "method": {"name": "r²SCAN, with Bader's analysis of the density", "program": "our DFT code", "known_error": "In our tests on over 100 crystals, our DFT code's and VASP's mean charges of an element differed by 0.01 e in the median, and by about 0.3 e at most, in perchlorates, where our DFT code's match a calculation with all the electrons."}, "notes": ["Sites are numbered by element in the order of the structure's list, and are given only where an element's atoms differ by 0.05 e or more.", "A Bader charge is not an oxidation state: in a salt it's usually smaller, and in an alloy it also counts how the atoms share the space.", "Our own script averages the atoms' charges, and gives any maximum of the density on a bond between two like atoms of a non-metal or metalloid to those atoms.", "Electrons between the atoms, as in an electride, count as an atom's unless the density has a maximum there.", "The remaining notes are on the crystal's structure and ground state.", "r²SCAN can give a metal moments that are too large, or that the real one lacks, and can choose the wrong order."], "caution": "The crystal's structure or ground state is in some doubt; see the notes after the results.", "structure": {"cell": {"a": 10.154, "b": 7.55, "c": 7.694, "beta": 106.46}, "sites": [["Fe", "2a", 0, 0, 0], ["Fe", "4i", 0.218, 0, 0.6437], ["Fe", "4i", 0.4873, 0, 0.3011], ["Fe", "8j", 0.1311, 0.2031, 0.843], ["Al", "4i", 0.0449, 0, 0.3488], ["Al", "4i", 0.2625, 0, 0.0814], ["Al", "8j", 0.1119, 0.299, 0.1508], ["Al", "8j", 0.1458, 0.319, 0.5425]], "relaxed_in": "r²SCAN", "starting_structure": "a guess, made by putting other elements into another crystal's structure, and relaxing or resizing it with learned potentials"}, "values": {"mean_charges_e": {"Fe": -1.78, "Al": 1.34}, "charges_of_unlike_sites_e": {"Fe1": -1.14, "Fe2": -2.19, "Fe3": -2.17, "Fe4": -1.54, "Al1": 1.28, "Al2": 1.49, "Al3": 1.31, "Al4": 1.31}, "mean_basin_volumes_Å3": {"Fe": 19.4, "Al": 9.0}}, "ground_state": {"method": "r²SCAN", "program": "our DFT code", "energy_above_hull_meV_per_atom": 0, "magnetic_order": "antiferromagnetic", "kind_of_order_is_decided_in_this_method": false}, "notes_on_the_results": {"notes": ["The remaining notes are on the crystal's structure and ground state.", "The magnetic order is undecided, since the lowest states are too close to rank with confidence."]}, "run_times": {"this_property": ["Our DFT code, r²SCAN single point with Bader charges (42 atoms, 192 k-points, spin-polarised): 2.3 min on 16 vCPUs (AMD EPYC)."]}}